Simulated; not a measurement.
{"formula": "Sr5Si2As6", "space_group": "Pbam", "property": "orbital make-up of the electronic states", "method": {"name": "r²SCAN+rVV10, with Löwdin's projections of the states", "program": "our DFT code", "known_error": "In our tests on 61 crystals, our DFT code and VASP agreed within 0.05 eV on a centre and 1 point on a share nine times in ten, but another choice of orbitals often changes a share by 10 to 60% of itself, and typically moves a centre by 0.1 eV, or by 0.3 for an early metal's d and 0.7 for a metal's p."}, "notes": ["Our DFT code projects the states on free atoms' orbitals, made orthogonal by Löwdin's method, and our own script averages over energy, so counts and shares are approximate.", "A shell's centre is the mean energy of the middle 80% of its filled states, over all its element's atoms, and its marks are the means around their 10% and 90% points. Its count includes its share of the bonds, so a formally empty shell has one too.", "Energies are from the valence-band top, and states are counted down to −17 eV. A shell may have gaps between its marks, so its centre is a mean and needn't be a level. Weight in a distant band can pull a mark far out, and the centre too.", "The shares of the highest filled and the lowest empty state are means over any states that are degenerate with them. Those within 0.3 eV can differ, since a flatter band nearby can outweigh that state.", "The rest of the states lies in shells that aren't named, such as most elements' outer s, or in no orbital, as between the atoms. Most metals' empty p shells aren't projected on, so their neighbours' counts and shares take in part of that weight.", "The empty d shell of Sr is projected on for the shares, and not for the counts.", "The d shell of Sr is wide enough to take in part of the neighbours' states, so its weight in the filled states can be too high."], "caution": "The crystal's structure or ground state is in some doubt; see the notes after the results.", "structure": {"cell": {"a": 12.245, "b": 13.937, "c": 4.076}, "sites": [["Sr", "2a", 0, 0, 0], ["Sr", "4g", 0.1207, 0.2369, 0], ["Sr", "4g", 0.125, 0.5703, 0], ["Si", "4h", 0.2212, 0.9009, 0.5], ["As", "4g", 0.143, 0.8161, 0], ["As", "4h", 0.0866, 0.3958, 0.5], ["As", "4h", 0.1766, 0.0677, 0.5]], "relaxed_in": "r²SCAN+rVV10", "starting_structure": "a guess, made by putting other elements into another crystal's structure, and relaxing or resizing it with learned potentials"}, "values": {"filled_shells": {"Si 3p": {"electrons_per_atom": 2.5, "centre_eV": null, "lower_mark_eV": null, "upper_mark_eV": -2.5}, "As 4s": {"electrons_per_atom": 1.7, "centre_eV": -10.24, "lower_mark_eV": -11.8, "upper_mark_eV": -5.8}, "As 4p": {"electrons_per_atom": 4.4, "centre_eV": -2.08, "lower_mark_eV": -4.5, "upper_mark_eV": -0.7}}, "shares_within_0.3_eV_of_the_valence_band_top_percent": {"As 4p": 85, "Sr 4d": 11, "As 4s": 1, "the rest": 3}, "shares_within_0.3_eV_of_the_conduction_band_bottom_percent": {"Sr 4d": 26, "As 4p": 23, "Si 3p": 20, "As 4s": 8, "the rest": 23}, "shares_of_the_highest_filled_state_percent": {"As 4p": 90, "Sr 4d": 8, "the rest": 2}, "shares_of_the_lowest_empty_state_percent": {"Sr 4d": 31, "As 4p": 21, "Si 3p": 13, "As 4s": 10, "the rest": 25}}, "ground_state": {"method": "r²SCAN+rVV10", "program": "our DFT code", "energy_above_hull_meV_per_atom": 49, "magnetic_order": "none"}, "notes_on_the_results": {"notes": ["Part of Si 3p lies far down, among the s bands, which pull its lower mark down to −10.5 eV, and can pull its centre too, which comes out at −4.82 eV, so neither is given as a value.", "The remaining notes are on the crystal's structure and ground state.", "In r²SCAN+rVV10, a gap as narrow as this crystal's is often half the real one, or less."]}, "run_times": {"this_property": ["Our DFT code, r²SCAN+rVV10 single point with density of states, 2 runs (26 atoms, 63 k-points, 280-point k-mesh for the density of states): 65 to 82 s each on 16 vCPUs (AMD EPYC).", "Of these, the runs added for the analysis of the shells (methods run: r²SCAN+rVV10) used 22 vCPU-minutes.", "Of these, the runs added for the analysis of the band edges (methods run: r²SCAN+rVV10) used 17 vCPU-minutes.", "A calculation may also rest on runs that weren't added for it."]}}